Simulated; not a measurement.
{"series": "Adsorption of compounds of Co on β-Si₃N₄(0001) with 6.0 NH₂ and 6.0 NH per nm²", "what_changes": "the ligands", "about": "These values are gathered from the members' own records, and the series may have further members that aren't given here. A pair of members is compared in the methods that have both. The methods disagree on it if two put it in opposite orders, each by more than any stated margin, and it's otherwise too close to tell if one is within that margin. Signs are counted likewise. A percentage is null where the mean size is within the margin. Agreement between methods doesn't show that they're right.", "quantities": [{"quantity": "adsorption energy, in eV", "methods_and_checks": ["Plane-wave PAW DFT, with one adsorbate in a periodic slab's cell. A learned potential proposed the poses, r²SCAN+rVV10 relaxed the best, and the other functionals took its lowest structure, which they relaxed again on metals and left as it was elsewhere, so another form may be lower in them. Each value is for the lowest structure found in which the adsorbate stays whole, counted from the clean slab and the free adsorbate, and is negative for binding. A member that reacted in every start, or in effect in its lowest structure, is missing. Reactions weren't searched for and no barrier was calculated, so a member with no remark on a lower product may be only metastable too. Members can also differ in their cell, as each one's coverage shows, and unlike surfaces in their slab's thickness and in how fully they're ended."], "members": [{"member": "Co(CO)3(NO)", "note": "0.7 per nm²; no bond to the surface; its class is unchecked against measurements", "r²SCAN+rVV10": -0.43, "rev-vdW-DF2": -0.32, "RPBE-D3": -0.4, "HSE06-D3": -0.45, "ωB97M-V": -0.43}, {"member": "CoCp(CO)2", "note": "0.7 per nm²; no bond to the surface; its class is unchecked against measurements", "r²SCAN+rVV10": -0.57, "rev-vdW-DF2": -0.47, "RPBE-D3": -0.58, "HSE06-D3": -0.58, "ωB97M-V": -0.57}, {"member": "CoCp2", "note": "0.7 per nm²; no bond to the surface; its class is unchecked against measurements", "r²SCAN+rVV10": -0.53, "rev-vdW-DF2": -0.44, "RPBE-D3": -0.52, "HSE06-D3": -0.56, "ωB97M-V": -0.58}], "agreement": {"margin": 0.05, "all methods": {"on_each_member's_sign": {"agree": 3, "disagree": 0}, "on_each_pair's_order": {"agree": 2, "disagree": 0, "too_close_to_tell": 1}}, "rev-vdW-DF2 against r²SCAN+rVV10": {"on_each_member's_sign": {"agree": 3, "disagree": 0}, "on_each_pair's_order": {"agree": 2, "disagree": 0, "too_close_to_tell": 1}, "mean_difference": 0.1, "mean_absolute_difference_as_percent_of_the_mean_size": 19.6, "mean_absolute_difference_in_changes_between_members_as_percent_of_their_mean_size": 14.3}, "RPBE-D3 against r²SCAN+rVV10": {"on_each_member's_sign": {"agree": 3, "disagree": 0}, "on_each_pair's_order": {"agree": 2, "disagree": 0, "too_close_to_tell": 1}, "mean_difference": 0.01, "mean_absolute_difference_as_percent_of_the_mean_size": 3.3, "mean_absolute_difference_in_changes_between_members_as_percent_of_their_mean_size": 28.6}, "HSE06-D3 against r²SCAN+rVV10": {"on_each_member's_sign": {"agree": 3, "disagree": 0}, "on_each_pair's_order": {"agree": 2, "disagree": 0, "too_close_to_tell": 1}, "mean_difference": -0.02, "mean_absolute_difference_as_percent_of_the_mean_size": 3.9, "mean_absolute_difference_in_changes_between_members_as_percent_of_their_mean_size": 14.3}, "ωB97M-V against r²SCAN+rVV10": {"on_each_member's_sign": {"agree": 3, "disagree": 0}, "on_each_pair's_order": {"agree": 2, "disagree": 0, "too_close_to_tell": 1}, "mean_difference": -0.0167, "mean_absolute_difference_as_percent_of_the_mean_size": 3.3, "mean_absolute_difference_in_changes_between_members_as_percent_of_their_mean_size": 35.7}}}]}